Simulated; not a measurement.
{"series": "Selective deposition: Ru(EtCp)₂ [bis(ethylcyclopentadienyl)ruthenium] on a layer of each inhibitor on amorphous Ta₂O₅ with 4.7 OH per nm²", "what_changes": "the inhibitor", "about": "These values are gathered from the members' own records, and the series may have further members that aren't given here. A pair of members is compared in the methods that have both. The methods disagree on it if two put it in opposite orders, each by more than any stated margin, and it's otherwise too close to tell if one is within that margin. Signs are counted likewise. A percentage is null where the mean size is within the margin. Agreement between methods doesn't show that they're right.", "quantities": [{"quantity": "the whole precursor's adsorption energy on the full layer, in eV", "methods_and_checks": ["Plane-wave PAW DFT on slabs in the DFT code. Learned potentials proposed the structures, r²SCAN+rVV10 converged them, and any other method is a single point on those. Energies have no zero-point terms. Each member has the fastest of its searched reactions, by transition-state theory at 250 °C and 10 Pa, so the sort can change along the series. A product can fall back until its by-product leaves, or until a further step uses it up, which is assumed to take a second. An H atom that splits off an arriving molecule on a metal is assumed not to return. The layer is one packing in a small periodic cell, on an ideal slab, and a missing molecule repeats in every cell. A real layer has a range of gaps, and boundaries and dirt, and can spread aside to make room. A co-reactant can also change it, as by hydrolysing a silane's remaining ligands. So these numbers don't say whether a real film grows. No barrier in a layer has been checked against a measurement. Forty cases on layers were searched again, from another seed and with twice the effort. In r²SCAN+rVV10, 76 bound states moved by 0.06 eV on average (5% of the binding), and three were lower by 0.2 to 0.9 eV. 126 reactions' tops moved by 0.15 eV (13% of their mean distance from the gas's level): 12 were lower by 0.2 to 1.3 eV, and 14 higher by 0.2 to 1.0. So the fastest rate at 250 °C moved over a hundredfold on 17 of 75 faces. Both searches share their potentials and their rules for sites, and can miss the same path. These are calculated steps on ideal slabs, and no forecast of whether or where a film grows, even where the methods agree. A rule that we built on such steps called 22 of 50 published cases of selective deposition rightly (44%), where always saying “no selectivity” gets 25."], "members": [{"member": "AcOH [acetic acid]", "r²SCAN+rVV10": -0.84, "rev-vdW-DF2": -0.71, "optB88-vdW": -1.09, "HSE06-D3(BJ)": -0.91, "ωB97M-V": -0.94}, {"member": "EtOH [ethanol]", "r²SCAN+rVV10": -0.64, "rev-vdW-DF2": -0.56, "optB88-vdW": -0.85, "HSE06-D3(BJ)": -0.69, "ωB97M-V": -0.74}, {"member": "Hacac [acetylacetone (enol)]", "r²SCAN+rVV10": -0.91, "rev-vdW-DF2": -0.8, "optB88-vdW": -1.18, "HSE06-D3(BJ)": -0.95, "ωB97M-V": -1.08}]}, {"quantity": "the energy of the fastest reaction's top on the full layer, from the reactants, in eV"}, {"quantity": "the whole precursor's adsorption energy on the layer with one molecule missing, in eV", "methods_and_checks": ["Plane-wave PAW DFT on slabs in the DFT code. Learned potentials proposed the structures, r²SCAN+rVV10 converged them, and any other method is a single point on those. Energies have no zero-point terms. Each member has the fastest of its searched reactions, by transition-state theory at 250 °C and 10 Pa, so the sort can change along the series. A product can fall back until its by-product leaves, or until a further step uses it up, which is assumed to take a second. An H atom that splits off an arriving molecule on a metal is assumed not to return. The layer is one packing in a small periodic cell, on an ideal slab, and a missing molecule repeats in every cell. A real layer has a range of gaps, and boundaries and dirt, and can spread aside to make room. A co-reactant can also change it, as by hydrolysing a silane's remaining ligands. So these numbers don't say whether a real film grows. No barrier in a layer has been checked against a measurement. Forty cases on layers were searched again, from another seed and with twice the effort. In r²SCAN+rVV10, 76 bound states moved by 0.06 eV on average (5% of the binding), and three were lower by 0.2 to 0.9 eV. 126 reactions' tops moved by 0.15 eV (13% of their mean distance from the gas's level): 12 were lower by 0.2 to 1.3 eV, and 14 higher by 0.2 to 1.0. So the fastest rate at 250 °C moved over a hundredfold on 17 of 75 faces. Both searches share their potentials and their rules for sites, and can miss the same path. These are calculated steps on ideal slabs, and no forecast of whether or where a film grows, even where the methods agree. A rule that we built on such steps called 22 of 50 published cases of selective deposition rightly (44%), where always saying “no selectivity” gets 25."], "members": [{"member": "AcOH [acetic acid]", "r²SCAN+rVV10": -1.41, "rev-vdW-DF2": -1.23, "optB88-vdW": -1.7, "HSE06-D3(BJ)": -1.61, "ωB97M-V": -1.58}, {"member": "EtOH [ethanol]", "r²SCAN+rVV10": -0.86, "rev-vdW-DF2": -0.71, "optB88-vdW": -1.06, "HSE06-D3(BJ)": -0.93, "ωB97M-V": -0.99}, {"member": "Hacac [acetylacetone (enol)]", "r²SCAN+rVV10": -1.12, "rev-vdW-DF2": -0.97, "optB88-vdW": -1.37, "HSE06-D3(BJ)": -1.2}]}, {"quantity": "the energy of the fastest reaction's top on the layer with one molecule missing, from the reactants, in eV"}]}